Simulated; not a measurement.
{"formula": "AuGa5Te8", "space_group": "C2", "property": "surface energy and band edges", "of": {"face": "(1 1 -1)", "terminations": ["2 Te, with Ga at 0.63 Å beneath it as cut", "2 Te, with AuGa at 0.73 Å beneath it as cut"]}, "method": {"name": "r²SCAN+rVV10 on a slab, with HSE06 for the band edges that are marked so", "program": "dft", "known_error": "We haven't tested such a face's values against measurement."}, "notes": ["The surface stress is rough: in our test on one face of a metal, it went from 0.8 to 1.9 N/m with the mesh and the thickness.", "The cut breaks 3.8 Ga–Te (2.58 to 2.71 Å) and 1.3 Au–Te (2.70 Å) bonds per nm², for the two new faces together.", "The slab's two sides differ, so its energy and stress are their means, and any pair of numbers is in the order of the terminations.", "The slab is bare and stoichiometric. A learned potential (PET-OMat) chose its cut and starting positions, from which r²SCAN+rVV10 relaxed it, with its middle held. A reconstruction may have been missed.", "The remaining notes are on the crystal's structure and ground state.", "The ground state's two gaps alone don't show whether spin–orbit coupling has inverted the bands.", "Without spin–orbit coupling, a narrow gap in r²SCAN+rVV10 of a compound of Sb, Te, Hg or Tl can be too wide as well as too narrow.", "With spin–orbit coupling a gap in r²SCAN+rVV10 is usually too narrow, unless the bands are inverted, so it needn't be nearer the real one than the gap without."], "caution": "Some of these results are doubtful; see the notes after them.", "values": {"mean_surface_energy_J_per_m2": 0.48, "ionisation_energy_eV": null, "electron_affinity_eV": null, "mean_tensile_surface_stress_averaged_over_directions_N_per_m": 0.0, "outer_atoms_move_out_from_slab_middle_A": [{"Te": 0.05}, {"Te": {"least": -0.07, "greatest": 0.3}}]}, "structure": {"cell": {"a": 8.474, "b": 11.872, "c": 8.479, "beta": 90.29}, "sites": [["Au", "2a", 0, 0, 0], ["Ga", "2a", 0, 0.4861, 0], ["Ga", "2b", 0, 0.0105, 0.5], ["Ga", "2b", 0, 0.4974, 0.5], ["Ga", "4c", 0.2351, 0.2481, 0.2494], ["Te", "4c", 0.0079, 0.6304, 0.2475], ["Te", "4c", 0.0274, 0.1363, 0.7466], ["Te", "4c", 0.2448, 0.868, 0.4825], ["Te", "4c", 0.2492, 0.3596, 0.9846]], "relaxed_in": "r²SCAN+rVV10", "starting_structure": "a guess, made by putting other elements into another crystal's structure, and relaxing or resizing it with learned potentials", "slab": {"atoms": 42, "thickness_A": 16.1, "surface_cell": {"a": 7.29, "b": 11.17, "gamma": 102.4}}}, "ground_state": {"method": "r²SCAN+rVV10", "program": "dft", "energy_above_hull_meV_per_atom": 4, "magnetic_order": "none"}, "notes_on_the_results": {"notes": ["Once relaxed, the slab seems to have an electric field inside, which tilts its levels from one face to the other. So its levels are unreliable, and aren't given as values.", "The slab has next to no gap, because its faces have states of their own or charge passes between them. Moments or a larger reconstruction could open a gap and lower the energy.", "The values leave out spin–orbit coupling, which takes the crystal's gap from 0.22 to 0.09 eV, and can move both band edges. If it inverts the bands, the real face may have states that cross the gap."]}, "run_times": {"this_property": ["The learned potential PET-OMat, first guess at the structure, which DFT may not use (14 atoms): 10 s on 4 vCPUs (AMD EPYC).", "The learned potential PET-OMat, screening and relaxations of candidate slabs, 4 runs (at most 128 atoms): from 69 s (1 face) to 5.7 min (16 faces) on 16 vCPUs, summing to 12 min.", "r²SCAN+rVV10 relaxation in a fixed cell, 8 runs (cell with vacuum): from 46 s (28 atoms, 8 k-points, 7 steps) to 8.1 min (84 atoms, 15 k-points, 7 steps) on 16 vCPUs (Intel Xeon), summing to 33 min.", "r²SCAN+rVV10 single point, 30 runs: from 11 s (14 atoms, 4×4×4 k-mesh) to 9.3 min (84 atoms, 32 k-points, cell with vacuum) on 16 vCPUs, summing to 81 min.", "r²SCAN+rVV10 single point with band energies, 2 runs (cell with vacuum): 6.8 min (70 atoms, 12 k-points, bands at 14 k-points) and 7.2 min (42 atoms, 40 k-points, bands at 17 k-points) on 16 vCPUs (Intel Xeon).", "r²SCAN+rVV10 single point with band energies, 2 runs (14 atoms, bands at 1 k-point): 20 s (45 k-points) and 59 s (48 k-points) on 4 vCPUs (Intel Xeon).", "HSE06 single point with band energies (14 atoms, 45 k-points, bands at 2 k-points): 26 s on 32 vCPUs (AMD EPYC).", "HSE06 single point with band energies (14 atoms, 45 k-points, bands at 5 k-points): 64 s on 32 vCPUs (AMD EPYC).", "HSE06 single point, 3 runs (cell with vacuum): from 4.2 min (42 atoms, 4 k-points) to 17 min (56 atoms, 6 k-points) on 16 vCPUs (Intel Xeon), summing to 26 min.", "Together these used 45 vCPU-hours.", "These runs were for 7 cuts of its faces together."]}}